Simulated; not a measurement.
{"reaction": "MoO2F2 + SiH4 → MoO2(SiH3)F + HF", "what": "Silylation in the gas: the SiH3 of SiH4 takes the place of F on Mo, and that leaves with its H.", "about": "One reaction of two uncharged molecules in the gas. The first is a precursor for atomic layer or chemical vapour deposition, a fragment of one or the product of its earlier exchanges, and the other a co-reactant, etchant, by-product or radical that it may meet. Such reactions run where doses overlap, and are only analogues of those on a surface. The reaction was listed by rule, so the same pair may react faster in another way, and its molecules may never have been made. Each is taken as a monomer, though some, such as BH3 and many of Al's, dimerise. Formulas show which atoms are joined, and no multiple bonds.", "method": {"program": "PySCF 2.15.1, in Gaussian basis sets with density fitting. Elements beyond Kr have scalar-relativistic core potentials, and lighter ones no relativity.", "search": "The learned potential OrbMol-v2 searched each molecule's shapes, conformers and spins. It sought the path from random guesses with the bonds half made, and by drawing the free molecules together, and followed each saddle down on both sides. Isomers of one complex are taken to interconvert freely.", "structures": "The lowest few forms of each molecule and the lowest path's saddles were relaxed in ωB97X-D3(BJ), in def2-TZVP with def2-SVP on C and H. So were that path's intermediates, and the reactants' complex and the deepest one where the potential binds them by over 34 kJ/mol, in one whole spin. That functional also gave the harmonic vibrations (by finite differences), the dipoles, the Mayer bond orders and the Hirshfeld charges, whose free atoms are spherical, spin-restricted Hartree–Fock ones.", "energies": "Single points on those structures in def2-TZVPD, with no counterpoise correction. ωB97M-V is the main method, and each molecule has the spin that is lowest in it. Open shells are unrestricted, and so is a singlet saddle, pair's complex or molecule with a partly filled d shell, where ωB97X-D3(BJ) finds that lower. Those states were tested for stability only in that functional, from which the others start. The d⁰ molecules of Cr, Ru and Os were tested too, unless a doubt says otherwise, but are taken as open shells only where all four functionals prefer that by 8 kJ/mol or more, since exact exchange favours it. Other singlet molecules are restricted and untested. r²SCAN has no exact exchange, and usually puts barriers too low. Spin–orbit coupling is left out, but for the levels of free O, OH and halogen atoms, which are from separate first-order PBE0 runs in our DFT code.", "CCSD(T)": "On restricted Hartree–Fock orbitals with a frozen core, in def2-TZVPP, plus MP2's change on going to def2-QZVPP. It isn't extrapolated to a complete basis. Transition metals' outer s and p shells, and the d shells of Ga to Br and In to I, are correlated in these valence bases with no counterpoise correction, which overbinds their saddles and complexes (by up to 26 kJ/mol, or 39%, in a few tests in MP2).", "thermal_terms": "Ideal gases at 1 bar, of rigid rotors with unscaled harmonic vibrations, each in one conformer. The entropy of modes under about 100 cm⁻¹ is damped by Grimme's formula. All the methods share these terms.", "rates": "Transition-state theory from the free reactants over each saddle, with Eckart's tunnelling. That is in series with their meeting, as hard spheres 5 Å across, and with the products' parting, by detailed balance with such a meeting (or for a single product, with its falling apart at kT/h). They're forward rates, in the limit of high pressure, with any complex in a steady state. An error of 10 kJ/mol changes one eightfold at 300 °C. The shared entropies' error can be tenfold too, and isn't in the spread."}, "known_errors": ["Against measurements on small molecules, ωB97M-V missed three of our five marks. Its reaction enthalpies are off by 7 kJ/mol on average (8%) in 27 cases with no transition metal, which passed, and by 20 (24%) in 14 with one, which missed. Its 16 rates of abstraction are off threefold on average, which passed. Its 12 other rates are off twentyfold, and their changes between like cases by 106%, which missed. The worst are its only two of transition metals: Ti(NMe2)4 with NH3 is ten million times too slow, for no known reason, and Fe(CO)4 with H2, which changes spin, 20,000 times too fast. Its 20 activation energies are off by 7 kJ/mol (42%), which missed. In that order CCSD(T), which lacks that Ti case, is off by 6%, 16%, elevenfold, eightfold and 21%. Four more cases have no calculated rate. Nearly all the rates are of silanes and germanes, and none is of Mo, W, Ru, Rh or Ir, nor of an exchange between centres, a silylation, an addition to an oxo or a transfer of O.", "In 47 random cases with a rate, most of them small, a separate search from other random starts gave one over ten times higher in 1 (2%), by 300,000 times, and over ten times lower in 2.", "DFT refines only the potential's lowest saddle for a stage, unless that fails. "], "molecules": {"MoO2F2": {"spin": "singlet", "reacting_bonds": ["Mo–F 1.84 Å, order 0.82"], "charges_e": ["Mo +1.10"], "dipole_D": 0.82, "symmetry_number": 2}, "SiH4": {"spin": "singlet", "reacting_bonds": ["H–Si 1.48 Å, order 0.96"], "dipole_D": 0.0, "symmetry_number": 12}, "MoO2(SiH3)F": {"spin": "singlet", "reacting_bonds": ["Mo–Si 2.55 Å, order 0.94"], "charges_e": ["Mo +0.88"], "dipole_D": 1.85, "symmetry_number": 1}, "HF": {"spin": "singlet", "reacting_bonds": ["H–F 0.93 Å, order 0.97"], "dipole_D": 1.9, "symmetry_number": 1}}, "reaction_enthalpy_at_298_K_kJ_mol": {"ωB97M-V": 110.4, "PW6B95-D3(BJ)": 107.5, "PBE0-D3(BJ)": 101.3, "r²SCAN-D4": 126.7, "CCSD(T)": 101.5, "range": "25.4 kJ/mol, 23% of their mean size", "signs": "agree"}, "of_which_zero_point_kJ_mol": 0.6, "reaction_entropy_at_298_K_J_mol_K": 17.2, "ωB97M-V_reaction_free_energy_at_1_bar_kJ_mol": {"100 °C": 104.2, "200 °C": 102.4, "300 °C": 100.5, "400 °C": 98.4}, "paths": [{"whole_spin": "singlet", "tries": 192, "path": "The lowest found. A lower one may exist.", "stages": [{"saddle_between": "the reactants' complex and the products' complex, by descents in DFT", "imaginary_mode_cm-1": "1013i", "enthalpy_over_the_free_reactants_at_298_K_kJ_mol": {"ωB97M-V": 168.7, "PW6B95-D3(BJ)": 162.2, "PBE0-D3(BJ)": 149.1, "r²SCAN-D4": 152.6, "CCSD(T)": 161.1, "range": "19.6 kJ/mol, 12% of their mean size", "signs": "agree"}, "of_which_zero_point_kJ_mol": -1.4, "entropy_at_298_K_J_mol_K": -129.7, "parting": ["Mo–F 2.13 Å, order 0.38", "H–Si 1.85 Å, order 0.29"], "forming": ["Mo–Si 2.75 Å, order 0.66", "H–F 1.17 Å, order 0.43"], "other_bonds_between_the_two": ["Mo–H 1.96 Å, order 0.20"], "charge_on_the_first_reactants_atoms_e": -0.13, "structure_Å": "Mo 0.00 0.00 0.00; F -1.48 0.66 0.90; F -1.50 -0.38 -1.47; O 1.04 1.24 -0.39; O 0.79 -1.02 1.06; Si 1.18 -1.74 -1.77; H 2.53 -1.22 -1.45; H 0.95 -1.71 -3.24; H -0.46 -0.89 -1.68; H 0.97 -3.11 -1.25"}]}], "rates": {"°C": [100, 200, 300, 400], "log10_rate_constant_cm3_per_molecule_and_s": {"ωB97M-V": [-36.5, -31.5, -28.1, -25.7], "PW6B95-D3(BJ)": [-35.6, -30.8, -27.5, -25.2], "PBE0-D3(BJ)": [-33.8, -29.3, -26.3, -24.2], "r²SCAN-D4": [-34.3, -29.7, -26.7, -24.5], "CCSD(T)": [-35.5, -30.6, -27.4, -25.1], "range": [2.7, 2.2, 1.8, 1.5]}, "ωB97M-V_log10_chance_per_collision": [-27.2, -22.2, -18.9, -16.5], "ωB97M-V_limited_at_300_°C_by": "a saddle", "ωB97M-V_tunnelling_factor_at_the_highest_saddle": [2.0, 1.5, 1.3, 1.2]}, "doubts": ["Some of these results are doubtful; see the notes after them."], "notes_on_the_results": {"doubts": ["In ωB97X-D3(BJ) MoO2(SiH3)F has a singlet form at least 11 kJ/mol lower, in which a new O–Si bond has formed, so it may not last."]}, "run_times": ["search over shapes, conformers and spins, with the learned potential OrbMol-v2, 4 runs (2 to 8 atoms): 12 to 20 s each on 4 vCPUs (AMD EPYC, Intel Xeon).", "ωB97X-D3(BJ) relaxations and vibrations, and single points in four functionals, in PySCF, 2 runs (5 to 8 atoms): 117 to 263 s each on 8 vCPUs (AMD EPYC).", "ωB97X-D3(BJ) relaxations and vibrations, and single points in four functionals, in PySCF, 2 runs (2 to 5 atoms): 10 to 24 s each on 4 vCPUs (AMD EPYC).", "search for a reaction's path, with the learned potential OrbMol-v2, 2 runs (10 atoms): 155 to 207 s each on 16 vCPUs (Intel Xeon).", "ωB97X-D3(BJ) saddle search and vibrations, and single points in four functionals, in PySCF (10 atoms): 994 s on 8 vCPUs (AMD EPYC).", "CCSD(T) in a triple-zeta basis, and MP2 in that and a quadruple-zeta one, in PySCF (10 atoms): 956 s on 16 vCPUs (AMD EPYC).", "CCSD(T) in a triple-zeta basis, and MP2 in that and a quadruple-zeta one, in PySCF, 2 runs (5 to 8 atoms): 209 to 558 s each on 8 vCPUs (AMD EPYC, Intel Xeon).", "CCSD(T) in a triple-zeta basis, and MP2 in that and a quadruple-zeta one, in PySCF, 2 runs (2 to 5 atoms): 4 to 38 s each on 4 vCPUs (AMD EPYC)."]}